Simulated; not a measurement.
{"material": "I4/mmm BaO₂(001) on P-62m CaP(10-10)", "family": "junctions of semiconductors and insulators", "design": {"substrate": "CaP", "film": "BaO2", "fit": 1}, "method": "One abrupt interface between two stoichiometric slabs in vacuum, at 0 K, with the film strained to the substrate. Indices are on the axes of each space group's standard setting. Each crystal was relaxed beforehand in r²SCAN+rVV10 in VASP. The learned potential PET-MAD ranked its faces and endings, and with D3 chose the arrangement, and but for magnetic metals and some other magnets set the film's thinning and inner displacements and each slab's far face, which DFT holds as they are. r²SCAN+rVV10 in our DFT code (PAW, 480 eV, dipole correction) relaxed up to 6 Å on each side of the interface, and the same atoms of each slab alone, for up to three pairs of endings. The values are those of the pair with the highest work of separation less the cost of its two cuts, which is the potential's less what the bare slabs gain in DFT. Band edges are those of the unstrained bulk crystals in HSE06, plus any spin–orbit shift from r²SCAN in VASP, lined up by the atoms' potentials in each slab's middle, and followed to the interface along any field there.", "check_against_measurements": {"summary": "The valence offsets were compared with published measurements on 103 pairs, whatever face was measured, and the conduction offsets on 40, many of them derived from measured gaps. They were 0.91 and 0.93 eV off (root mean square). Half of the valence offsets were within 0.38 eV, but 19 missed by over 1 eV, and the worst by 3.9 eV. Sorted afterwards, those with a face that is said to be made neutral by a partly filled plane, or with a warning of a field, did no better than predicting no change, and those with a gap of over 6 eV were about 1.2 eV off. The work and the dipole are unchecked. About a fifth of the library was added after this comparison: most of its magnets, ordered alloys and semimetals, every crystal of over 24 atoms, and those with Pr, Nd or a noble gas.", "properties": {"valence offset": {"bar": "missed, with a mean error in a change of 0.92 eV, against a bar of 0.35 and 1.76 for predicting no change", "least_change_taken_as_resolved": "0.95 eV"}, "conduction offset": {"bar": "missed, with a mean error in a change of 0.70 eV, against a bar of 0.35 and 1.42 for predicting no change", "least_change_taken_as_resolved": "0.95 eV"}}}, "known_limit": "Our DFT code often warns that a k-mesh, which is shifted off Γ, lacks the crystal's symmetry. For 107 bulk crystals with that warning, the HSE06 gaps were within 0.1 eV of VASP's. Its effect on the slabs is untested.", "warnings": ["Nothing tests how far the two crystals would react in time, or whether this interface could be grown. Other faces, endings or oxygen contents can give very different values."], "caution": "Some of these results are doubtful; see the notes after them.", "substrate": {"formula": "CaP", "space_group": "P-62m", "lattice_lengths_A": [7.626, 7.626, 5.704], "face": "(10-10)", "cells_in_the_ending": 1, "outer_planes_before_relaxing": "CaP₂, Ca at 0.3 Å, Ca₂P₂ at 2.4 Å", "on_the_relaxed_bare_face": "each element's outermost atom lies at a depth of 0.0 Å for Ca and 0.0 Å for P", "hse06_gap_eV": 1.03, "r2scan_rvv10_gap_without_spin_orbit_coupling_eV": 0.59, "spin_orbit_coupling_included": false, "bare_ionisation_energy_eV": 3.34, "bare_electron_affinity_eV": 2.31}, "film": {"formula": "BaO2", "space_group": "I4/mmm", "lattice_lengths_A": [3.79, 3.79, 6.813], "face": "(001)", "cells_in_the_ending": 1, "outer_planes_before_relaxing": "O, Ba at 0.7 Å, O at 1.5 Å", "on_the_relaxed_bare_face": "each element's outermost atom lies at a depth of 0.0 Å for O and 0.8 Å for Ba", "note": "The lattice lengths are the unstrained crystal's, and the bare levels the strained film's.", "hse06_gap_eV": 3.86, "r2scan_rvv10_gap_without_spin_orbit_coupling_eV": 2.68, "spin_orbit_coupling_included": true, "bare_ionisation_energy_eV": 5.56, "bare_electron_affinity_eV": 1.7}, "fit": "6 cells of BaO₂(001) on 2 of CaP(10-10), with [100] along [1-210], in 87.0 Å² and 204 atoms; the film is strained by +0.6% and +0.3% in the plane and +0.1% along its normal", "values": {"valence_offset_eV": -2.39, "conduction_offset_eV": 0.44, "work_of_separation_J_per_m2": 1.69, "shortest_distance_across_A": 1.59, "interface_dipole_eV": -0.17, "alignment": "straddling (type I), with the lower conduction edge in CaP and the higher valence edge in CaP"}, "standard_errors": {"valence_offset_eV": 0.06, "conduction_offset_eV": 0.06, "interface_dipole_eV": 0.06}, "definitions": {"valence_offset_eV": "The film's valence edge less the substrate's.", "conduction_offset_eV": "The film's conduction edge less the substrate's.", "work_of_separation_J_per_m2": "The energy to part the interface into two relaxed slabs, with the film still strained.", "shortest_distance_across_A": "The shortest distance between an atom of the substrate and one of the film.", "interface_dipole_eV": "How far joining raises the film's levels against the substrate's, from where a common vacuum level puts them.", "standard_errors": "Rough allowances for tied endings, a field in a slab, charge in r²SCAN's bands or a semimetal's gap on the k-mesh. They aren't statistical, and leave out the method's own error."}, "search": ["the learned potential PET-MAD, with D3's dispersion, relaxed 32 placings, and has a work of separation of 1.70 J/m² for this one", "CaP ends, before relaxing and in one cell of its face, in CaP₂, Ca at 0.3 Å, Ca₂P₂ at 2.4 Å", "BaO₂ ends, before relaxing and in one cell of its face, in O, Ba at 0.7 Å, O at 1.5 Å"], "other_endings": [], "bonding": "shortest distance across 1.59 Å (O–P, the film's atom first); contacts within 1.17 times their covalent radii and 0.7 Å of both atoms' shortest: O–P 1.1 per nm² at 1.59 Å, O–Ca 8.0 per nm² at 2.12–2.53 Å, Ba–P 2.3 per nm² at 3.37–3.42 Å", "structure": {"cell_A": [[0.0, 7.626, 0.0], [-11.408, 0.0, 0.0], [0.0, 0.0, 60.48]], "symbols": "Ca P P Ca Ca Ca P P Ca P P Ca Ca P P Ca Ca Ca P P Ca P P Ca Ca P P Ca Ca Ca P P Ca P P Ca Ca P P Ca Ca Ca P P Ca P P Ca Ca P P Ca Ca Ca P P Ca P P Ca Ca P P Ca Ca Ca P P Ca P P Ca Ca P P Ca Ca Ca P P Ca P P Ca Ca P P Ca Ca Ca P P Ca P P Ca O Ba O O Ba O O Ba O O Ba O O Ba O O Ba O O Ba O O Ba O O Ba O O Ba O O Ba O O Ba O O Ba O O Ba O O Ba O O Ba O O Ba O O Ba O O Ba O O Ba O O Ba O O Ba O O Ba O O Ba O O Ba O O Ba O O Ba O O Ba O O Ba O O Ba O O Ba O O Ba O O Ba O O Ba O O Ba O O Ba O", "substrate_atoms": 96, "positions_from_the_learned_potential_A": [[-2.85, 5.47, 7.66], [-1.11, 7.57, 7.69], [-4.6, 7.57, 7.69], [-5.7, 2.43, 7.93], [-5.71, 6.14, 9.9], [-2.85, 1.05, 9.83], [-1.73, 3.79, 9.78], [-3.98, 3.79, 9.78], [-5.7, 2.62, 11.89], [-1.15, 0.0, 12.04], [-4.56, 0.0, 12.04], [-2.85, 5.18, 12.2], [-2.85, 1.36, 14.08], [-1.15, 3.81, 14.24], [-4.56, 3.81, 14.24], [-5.7, 6.45, 14.41], [-5.7, 2.35, 16.44], [-2.85, 4.9, 16.44], [-1.73, 7.63, 16.44], [-3.97, 7.63, 16.44], [-5.7, 6.45, 18.48], [-1.15, 3.81, 18.64], [-4.56, 3.81, 18.64], [-2.85, 1.36, 18.8], [-2.85, 5.18, 20.69], [-1.15, 7.63, 20.84], [-4.56, 7.63, 20.84], [-5.7, 2.64, 21.01], [-5.7, 6.16, 23.05], [-2.85, 1.09, 23.05], [-1.73, 3.81, 23.05], [-3.97, 3.81, 23.05], [-5.7, 2.64, 25.08], [-1.15, 0.0, 25.25], [-4.56, 0.0, 25.25], [-2.85, 5.18, 25.41], [-2.86, 1.36, 27.3], [-1.16, 3.82, 27.42], [-4.55, 3.82, 27.42], [-5.69, 6.44, 27.61], [-5.7, 2.3, 29.54], [-2.83, 4.93, 29.67], [-1.73, 0.01, 29.69], [-3.96, 0.03, 29.66], [-5.81, 6.51, 31.61], [-1.01, 3.75, 31.73], [-4.64, 3.87, 31.67], [-2.9, 1.54, 32.13], [-8.56, 5.47, 7.66], [-6.82, 7.57, 7.69], [-10.3, 7.57, 7.69], [-11.41, 2.43, 7.93], [-0.0, 6.14, 9.9], [-8.56, 1.05, 9.83], [-7.43, 3.79, 9.78], [-9.68, 3.79, 9.78], [-11.41, 2.62, 11.89], [-6.85, 0.0, 12.04], [-10.26, 0.0, 12.04], [-8.56, 5.18, 12.2], [-8.56, 1.36, 14.08], [-6.85, 3.81, 14.24], [-10.26, 3.81, 14.24], [0.0, 6.45, 14.41], [0.0, 2.35, 16.44], [-8.56, 4.9, 16.44], [-7.44, 7.63, 16.44], [-9.67, 7.63, 16.44], [0.0, 6.45, 18.48], [-6.85, 3.81, 18.64], [-10.26, 3.81, 18.64], [-8.56, 1.36, 18.8], [-8.56, 5.18, 20.69], [-6.85, 7.63, 20.84], [-10.26, 7.63, 20.84], [0.0, 2.64, 21.01], [0.0, 6.16, 23.05], [-8.56, 1.09, 23.05], [-7.44, 3.81, 23.05], [-9.67, 3.81, 23.05], [0.0, 2.64, 25.08], [-6.85, 0.0, 25.25], [-10.26, 0.0, 25.25], [-8.56, 5.18, 25.41], [-8.56, 1.37, 27.26], [-6.85, 3.82, 27.4], [-10.27, 3.82, 27.43], [-0.01, 6.45, 27.64], [-0.02, 2.24, 29.5], [-8.56, 4.91, 29.62], [-7.48, 7.61, 29.49], [-9.71, 7.6, 29.71], [-0.2, 6.56, 32.04], [-6.78, 3.86, 31.63], [-10.3, 3.78, 31.74], [-8.19, 1.31, 32.02], [-4.93, 4.46, 52.82], [-6.83, 2.55, 52.06], [-8.73, 0.65, 51.33], [-6.83, 2.56, 49.43], [-8.73, 0.65, 48.69], [-6.83, 2.56, 47.95], [-4.93, 4.47, 46.03], [-6.83, 2.56, 45.29], [-8.73, 0.66, 44.54], [-6.83, 2.56, 42.62], [-8.73, 0.66, 41.88], [-6.83, 2.56, 41.13], [-4.93, 4.47, 39.21], [-6.84, 2.54, 38.54], [-8.8, 0.59, 37.73], [-6.83, 2.54, 36.0], [-8.41, 0.42, 35.22], [-6.86, 2.58, 34.51], [-1.13, 4.46, 52.82], [-3.03, 2.55, 52.06], [-4.93, 0.65, 51.33], [-3.03, 2.56, 49.43], [-4.93, 0.65, 48.69], [-3.02, 2.56, 47.95], [-1.12, 4.47, 46.03], [-3.02, 2.56, 45.29], [-4.93, 0.66, 44.54], [-3.02, 2.56, 42.62], [-4.93, 0.66, 41.88], [-3.02, 2.56, 41.13], [-1.12, 4.47, 39.21], [-3.02, 2.55, 38.49], [-4.84, 0.62, 37.73], [-3.06, 2.53, 35.76], [-5.04, 0.62, 35.06], [-2.95, 2.46, 34.29], [-8.73, 4.46, 52.82], [-10.64, 2.55, 52.06], [-1.13, 0.65, 51.33], [-10.63, 2.56, 49.43], [-1.13, 0.65, 48.69], [-10.63, 2.56, 47.95], [-8.73, 4.47, 46.03], [-10.63, 2.56, 45.29], [-1.12, 0.66, 44.54], [-10.63, 2.56, 42.62], [-1.12, 0.66, 41.88], [-10.63, 2.56, 41.13], [-8.73, 4.47, 39.21], [-10.63, 2.61, 38.36], [-1.12, 0.55, 37.73], [-10.8, 2.84, 35.77], [-0.87, 0.85, 35.18], [-9.69, 2.85, 32.86], [-4.93, 0.65, 52.82], [-6.83, 6.36, 52.06], [-8.73, 4.46, 51.33], [-6.83, 6.38, 49.43], [-8.73, 4.46, 48.69], [-6.83, 6.38, 47.95], [-4.93, 0.66, 46.03], [-6.83, 6.38, 45.29], [-8.73, 4.47, 44.54], [-6.83, 6.38, 42.62], [-8.73, 4.47, 41.88], [-6.83, 6.38, 41.13], [-4.93, 0.66, 39.21], [-6.8, 6.32, 38.36], [-8.8, 4.54, 37.73], [-6.73, 6.22, 35.75], [-8.78, 4.25, 35.06], [-6.66, 0.16, 33.05], [-1.13, 0.65, 52.82], [-3.03, 6.36, 52.06], [-4.93, 4.46, 51.33], [-3.03, 6.38, 49.43], [-4.93, 4.46, 48.69], [-3.02, 6.38, 47.95], [-1.12, 0.66, 46.03], [-3.02, 6.38, 45.29], [-4.93, 4.47, 44.54], [-3.02, 6.38, 42.62], [-4.93, 4.47, 41.88], [-3.02, 6.38, 41.13], [-1.12, 0.66, 39.21], [-3.04, 6.39, 38.64], [-4.8, 4.48, 37.73], [-2.83, 6.69, 34.44], [-5.1, 4.4, 35.05], [-2.22, 7.21, 33.18], [-8.73, 0.65, 52.82], [-10.64, 6.36, 52.06], [-1.13, 4.46, 51.33], [-10.63, 6.38, 49.43], [-1.13, 4.46, 48.69], [-10.63, 6.38, 47.95], [-8.73, 0.66, 46.03], [-10.63, 6.38, 45.29], [-1.12, 4.47, 44.54], [-10.63, 6.38, 42.62], [-1.12, 4.47, 41.88], [-10.63, 6.38, 41.13], [-8.73, 0.66, 39.21], [-10.61, 6.37, 38.66], [-1.19, 4.63, 37.73], [-10.61, 6.4, 34.33], [-1.21, 4.4, 35.06], [-10.34, 0.01, 33.52]], "relaxed_positions_A": [[-2.85, 5.47, 7.66], [-1.11, 7.57, 7.69], [-4.6, 7.57, 7.69], [-5.7, 2.43, 7.93], [-5.71, 6.14, 9.9], [-2.85, 1.05, 9.83], [-1.73, 3.79, 9.78], [-3.98, 3.79, 9.78], [-5.7, 2.62, 11.89], [-1.15, 0.0, 12.04], [-4.56, 0.0, 12.04], [-2.85, 5.18, 12.2], [-2.85, 1.36, 14.08], [-1.15, 3.81, 14.24], [-4.56, 3.81, 14.24], [-5.7, 6.45, 14.41], [-5.7, 2.35, 16.44], [-2.85, 4.9, 16.44], [-1.73, 7.63, 16.44], [-3.97, 7.63, 16.44], [-5.7, 6.45, 18.48], [-1.15, 3.81, 18.64], [-4.56, 3.81, 18.64], [-2.85, 1.36, 18.8], [-2.85, 5.18, 20.69], [-1.15, 7.63, 20.84], [-4.56, 7.63, 20.84], [-5.7, 2.64, 21.01], [-5.7, 6.16, 23.05], [-2.85, 1.09, 23.05], [-1.73, 3.81, 23.05], [-3.97, 3.81, 23.05], [-5.7, 2.64, 25.08], [-1.15, 0.0, 25.25], [-4.56, 0.0, 25.25], [-2.85, 5.18, 25.41], [-2.85, 1.36, 27.3], [-1.16, 3.82, 27.43], [-4.55, 3.82, 27.43], [-5.69, 6.44, 27.61], [-5.7, 2.29, 29.56], [-2.83, 4.94, 29.71], [-1.73, 0.01, 29.72], [-3.95, 0.03, 29.68], [-5.82, 6.49, 31.61], [-1.0, 3.72, 31.74], [-4.64, 3.84, 31.7], [-2.9, 1.52, 32.13], [-8.56, 5.47, 7.66], [-6.82, 7.57, 7.69], [-10.3, 7.57, 7.69], [-11.41, 2.43, 7.93], [-0.0, 6.14, 9.9], [-8.56, 1.05, 9.83], [-7.43, 3.79, 9.78], [-9.68, 3.79, 9.78], [-11.41, 2.62, 11.89], [-6.85, 0.0, 12.04], [-10.26, 0.0, 12.04], [-8.56, 5.18, 12.2], [-8.56, 1.36, 14.08], [-6.85, 3.81, 14.24], [-10.26, 3.81, 14.24], [0.0, 6.45, 14.41], [0.0, 2.35, 16.44], [-8.56, 4.9, 16.44], [-7.44, 7.63, 16.44], [-9.67, 7.63, 16.44], [0.0, 6.45, 18.48], [-6.85, 3.81, 18.64], [-10.26, 3.81, 18.64], [-8.56, 1.36, 18.8], [-8.56, 5.18, 20.69], [-6.85, 7.63, 20.84], [-10.26, 7.63, 20.84], [0.0, 2.64, 21.01], [0.0, 6.16, 23.05], [-8.56, 1.09, 23.05], [-7.44, 3.81, 23.05], [-9.67, 3.81, 23.05], [0.0, 2.64, 25.08], [-6.85, 0.0, 25.25], [-10.26, 0.0, 25.25], [-8.56, 5.18, 25.41], [-8.57, 1.37, 27.27], [-6.85, 3.82, 27.42], [-10.27, 3.82, 27.44], [-0.01, 6.45, 27.66], [-0.01, 2.25, 29.53], [-8.57, 4.92, 29.65], [-7.48, 7.61, 29.5], [-9.7, 7.6, 29.71], [-0.19, 6.52, 32.06], [-6.81, 3.85, 31.65], [-10.27, 3.73, 31.79], [-8.21, 1.28, 32.01], [-4.93, 4.47, 52.82], [-6.83, 2.56, 52.06], [-8.73, 0.66, 51.33], [-6.83, 2.57, 49.43], [-8.73, 0.66, 48.69], [-6.82, 2.57, 47.95], [-4.92, 4.48, 46.04], [-6.82, 2.57, 45.29], [-8.73, 0.66, 44.54], [-6.82, 2.57, 42.63], [-8.73, 0.66, 41.88], [-6.82, 2.57, 41.13], [-4.92, 4.48, 39.22], [-6.83, 2.56, 38.52], [-8.79, 0.59, 37.74], [-6.84, 2.53, 35.99], [-8.39, 0.4, 35.2], [-6.85, 2.59, 34.51], [-1.12, 4.47, 52.82], [-3.03, 2.56, 52.06], [-4.93, 0.66, 51.33], [-3.03, 2.57, 49.43], [-4.93, 0.66, 48.69], [-3.02, 2.57, 47.95], [-1.12, 4.48, 46.04], [-3.02, 2.57, 45.29], [-4.92, 0.66, 44.54], [-3.02, 2.57, 42.63], [-4.92, 0.66, 41.88], [-3.02, 2.57, 41.13], [-1.12, 4.48, 39.22], [-3.01, 2.56, 38.45], [-4.84, 0.63, 37.73], [-3.06, 2.53, 35.77], [-5.03, 0.63, 35.04], [-2.96, 2.48, 34.3], [-8.73, 4.47, 52.82], [-10.63, 2.56, 52.06], [-1.13, 0.66, 51.33], [-10.63, 2.57, 49.43], [-1.13, 0.66, 48.69], [-10.63, 2.57, 47.95], [-8.73, 4.48, 46.04], [-10.63, 2.57, 45.29], [-1.12, 0.66, 44.54], [-10.63, 2.57, 42.63], [-1.12, 0.66, 41.88], [-10.63, 2.57, 41.13], [-8.73, 4.48, 39.22], [-10.63, 2.62, 38.34], [-1.1, 0.57, 37.74], [-10.81, 2.89, 35.81], [-0.87, 0.87, 35.17], [-9.7, 2.77, 32.91], [-4.93, 0.65, 52.82], [-6.83, 6.37, 52.06], [-8.73, 4.47, 51.33], [-6.83, 6.38, 49.43], [-8.73, 4.47, 48.69], [-6.82, 6.38, 47.95], [-4.92, 0.66, 46.04], [-6.82, 6.38, 45.29], [-8.73, 4.48, 44.54], [-6.82, 6.38, 42.63], [-8.73, 4.48, 41.88], [-6.82, 6.38, 41.13], [-4.92, 0.66, 39.22], [-6.79, 6.33, 38.35], [-8.78, 4.54, 37.73], [-6.71, 6.21, 35.78], [-8.8, 4.24, 35.02], [-6.69, 0.11, 33.07], [-1.12, 0.65, 52.82], [-3.03, 6.37, 52.06], [-4.93, 4.47, 51.33], [-3.03, 6.38, 49.43], [-4.93, 4.47, 48.69], [-3.02, 6.38, 47.95], [-1.12, 0.66, 46.04], [-3.02, 6.38, 45.29], [-4.92, 4.48, 44.54], [-3.02, 6.38, 42.63], [-4.92, 4.48, 41.88], [-3.02, 6.38, 41.13], [-1.12, 0.66, 39.22], [-3.04, 6.4, 38.62], [-4.79, 4.48, 37.74], [-2.84, 6.69, 34.54], [-5.09, 4.4, 35.05], [-2.25, 7.18, 33.24], [-8.73, 0.65, 52.82], [-10.63, 6.37, 52.06], [-1.13, 4.47, 51.33], [-10.63, 6.38, 49.43], [-1.13, 4.47, 48.69], [-10.63, 6.38, 47.95], [-8.73, 0.66, 46.04], [-10.63, 6.38, 45.29], [-1.12, 4.48, 44.54], [-10.63, 6.38, 42.63], [-1.12, 4.48, 41.88], [-10.63, 6.38, 41.13], [-8.73, 0.66, 39.22], [-10.61, 6.38, 38.63], [-1.19, 4.63, 37.73], [-10.66, 6.37, 34.4], [-1.23, 4.43, 35.03], [-10.36, -0.05, 33.57]], "largest_force_eV_per_A": 0.045}, "notes_on_the_results": {"warnings": ["The slab of CaP carries a field, by which its levels are put 0.38 eV higher at the interface than in its middle. The values are less sure for that.", "The joined cell has next to no gap in r²SCAN, so the offsets depend on how the states there are filled.", "The joined cell has rearranged, moving an atom of O in BaO₂ by 1.8 Å, and another search could end elsewhere.", "The crystals have begun to react or mix, and the values include that. These atoms have lost at least half of their shortest bonds to their own crystal, and are bonded to the other: 1 O of BaO₂ (from O to P) and 1 O of BaO₂ (from O to Ca)."]}, "run_times": ["structure search with the learned potential PET-MAD and D3 (204 atoms): 652 s on 16 vCPUs (Intel Xeon).", "r²SCAN+rVV10 potentials and edges of a bulk crystal in our DFT code, 2 runs (3 to 12 atoms): 4 to 6 s each on 16 vCPUs (AMD EPYC, Intel Xeon).", "HSE06 band edges of a bulk crystal in our DFT code, 2 runs (3 to 12 atoms): 8 to 13 s each on 16 vCPUs (AMD EPYC).", "r²SCAN+rVV10 relaxation of a slab in our DFT code, 3 runs (96 to 204 atoms): 67 to 1,191 s each on 16 vCPUs (AMD EPYC, Intel Xeon).", "r²SCAN+rVV10 single point of a slab in our DFT code, 3 runs (96 to 204 atoms): 36 to 431 s each on 16 vCPUs (AMD EPYC)."]}